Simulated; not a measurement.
{"material": "F-43m InP(110) on P6₃/mmc Al₅C₃N(0001)", "family": "junctions of semiconductors and insulators", "design": {"substrate": "Al5C3N", "film": "InP", "fit": 1}, "method": "One abrupt interface between two stoichiometric slabs in vacuum, at 0 K, with the film strained to the substrate. Indices are on the axes of each space group's standard setting. Each crystal was relaxed beforehand in r²SCAN+rVV10 in VASP. The learned potential PET-MAD ranked its faces and endings, and with D3 chose the arrangement, and but for magnetic metals and some other magnets set the film's thinning and inner displacements and each slab's far face, which DFT holds as they are. r²SCAN+rVV10 in our DFT code (PAW, 480 eV, dipole correction) relaxed up to 6 Å on each side of the interface, and the same atoms of each slab alone, for up to three pairs of endings. The values are those of the pair with the highest work of separation less the cost of its two cuts, which is the potential's less what the bare slabs gain in DFT. Band edges are those of the unstrained bulk crystals in HSE06, plus any spin–orbit shift from r²SCAN in VASP, lined up by the atoms' potentials in each slab's middle, and followed to the interface along any field there.", "check_against_measurements": {"summary": "The valence offsets were compared with published measurements on 103 pairs, whatever face was measured, and the conduction offsets on 40, many of them derived from measured gaps. They were 0.91 and 0.93 eV off (root mean square). Half of the valence offsets were within 0.38 eV, but 19 missed by over 1 eV, and the worst by 3.9 eV. Sorted afterwards, those with a face that is said to be made neutral by a partly filled plane, or with a warning of a field, did no better than predicting no change, and those with a gap of over 6 eV were about 1.2 eV off. The work and the dipole are unchecked. About a fifth of the library was added after this comparison: most of its magnets, ordered alloys and semimetals, every crystal of over 24 atoms, and those with Pr, Nd or a noble gas.", "properties": {"valence offset": {"bar": "missed, with a mean error in a change of 0.92 eV, against a bar of 0.35 and 1.76 for predicting no change", "least_change_taken_as_resolved": "0.95 eV"}, "conduction offset": {"bar": "missed, with a mean error in a change of 0.70 eV, against a bar of 0.35 and 1.42 for predicting no change", "least_change_taken_as_resolved": "0.95 eV"}}}, "known_limit": "Our DFT code often warns that a k-mesh, which is shifted off Γ, lacks the crystal's symmetry. For 107 bulk crystals with that warning, the HSE06 gaps were within 0.1 eV of VASP's. Its effect on the slabs is untested.", "warnings": ["Nothing tests how far the two crystals would react in time, or whether this interface could be grown. Other faces, endings or oxygen contents can give very different values."], "substrate": {"formula": "Al5C3N", "space_group": "P6_3/mmc", "lattice_lengths_A": [3.322, 3.322, 20.757], "face": "(0001)", "cells_in_the_ending": 1, "outer_planes_before_relaxing": "AlC, Al at 2.2 Å", "on_the_relaxed_bare_face": "each element's outermost atom lies at a depth of 0.0 Å for Al, 0.2 Å for C and 8.4 Å for N", "hse06_gap_eV": 2.3, "r2scan_rvv10_gap_without_spin_orbit_coupling_eV": 1.8, "spin_orbit_coupling_included": false, "bare_ionisation_energy_eV": 4.83, "bare_electron_affinity_eV": 2.53}, "film": {"formula": "InP", "space_group": "F-43m", "lattice_lengths_A": [5.886, 5.886, 5.886], "face": "(110)", "cells_in_the_ending": 1, "outer_planes_before_relaxing": "InP, InP at 2.1 Å", "on_the_relaxed_bare_face": "each element's outermost atom lies at a depth of 0.0 Å for P and 0.7 Å for In", "note": "The lattice lengths are the unstrained crystal's, and the bare levels the strained film's.", "hse06_gap_eV": 1.38, "r2scan_rvv10_gap_without_spin_orbit_coupling_eV": 1.06, "spin_orbit_coupling_included": true, "bare_ionisation_energy_eV": 5.58, "bare_electron_affinity_eV": 4.19}, "fit": "4 cells of InP(110) on 10 of Al₅C₃N(0001), with [001] along [1-100], in 95.6 Å² and 268 atoms; the film is strained by −0.2% and −2.2% in the plane and +1.2% along its normal", "values": {"valence_offset_eV": -0.14, "conduction_offset_eV": -1.06, "work_of_separation_J_per_m2": 0.48, "shortest_distance_across_A": 2.52, "interface_dipole_eV": 0.61, "alignment": "between types I and II, as the two valence edges are nearly level"}, "standard_errors": {}, "definitions": {"valence_offset_eV": "The film's valence edge less the substrate's.", "conduction_offset_eV": "The film's conduction edge less the substrate's.", "work_of_separation_J_per_m2": "The energy to part the interface into two relaxed slabs, with the film still strained.", "shortest_distance_across_A": "The shortest distance between an atom of the substrate and one of the film.", "interface_dipole_eV": "How far joining raises the film's levels against the substrate's, from where a common vacuum level puts them."}, "search": ["the learned potential PET-MAD, with D3's dispersion, relaxed 32 placings of 2 pairs of endings, and has a work of separation of 0.50 J/m² for this one", "Al₅C₃N ends, before relaxing and in one cell of its face, in AlC, Al at 2.2 Å", "InP ends, before relaxing and in one cell of its face, in InP, InP at 2.1 Å"], "other_endings": ["in the same DFT with Al₅C₃N ending in AlN, AlC at 2.1 Å, which ranks 0.11 J/m² behind: valence offset −0.02 eV, conduction offset −0.94 eV, dipole +0.29 eV and work of separation 0.37 J/m², with a bare ionisation energy of 5.27 eV for Al₅C₃N and P–Al nearest across (its joined cell's furthest atom, of In, moved 0.51 Å)"], "bonding": "shortest distance across 2.52 Å (In–C, the film's atom first); contacts within 1.17 times their covalent radii and 0.7 Å of both atoms' shortest: In–C 1.0 per nm² at 2.52 Å, P–Al 2.1 per nm² at 2.54 Å, In–Al 1.0 per nm² at 3.08 Å", "structure": {"cell_A": [[0.0, 5.754, 0.0], [-16.611, 0.0, 0.0], [0.0, 0.0, 56.0]], "symbols": "Al N Al C Al C Al C Al Al N Al C Al C Al C Al Al N Al C Al C Al C Al Al N Al C Al C Al C Al Al N Al C Al C Al C Al Al N Al C Al C Al C Al Al N Al C Al C Al C Al Al N Al C Al C Al C Al Al N Al C Al C Al C Al Al N Al C Al C Al C Al Al N Al C Al C Al C Al Al N Al C Al C Al C Al Al N Al C Al C Al C Al Al N Al C Al C Al C Al Al N Al C Al C Al C Al Al N Al C Al C Al C Al Al N Al C Al C Al C Al Al N Al C Al C Al C Al Al N Al C Al C Al C Al Al N Al C Al C Al C Al In P In P In P In P In P In P In P In P In P In P In P In P In P In P In P In P In P In P In P In P In P In P In P In P In P In P In P In P In P In P In P In P In P In P In P In P In P In P In P In P In P In P In P In P", "substrate_atoms": 180, "positions_from_the_learned_potential_A": [[-11.63, 0.96, 6.75], [-13.29, 5.75, 6.61], [-13.29, 5.75, 8.64], [-11.63, 0.96, 8.96], [-11.63, 0.96, 10.87], [-13.29, -0.0, 11.86], [-13.29, 1.92, 12.85], [-13.29, 1.92, 14.77], [-13.29, -0.0, 15.06], [-13.29, 1.92, 17.05], [-13.29, -0.0, 17.05], [-13.29, -0.0, 19.04], [-13.29, 1.92, 19.33], [-13.28, 1.91, 21.26], [-13.29, 5.75, 22.22], [-11.63, 0.91, 23.27], [-11.63, 0.92, 25.2], [-13.32, 5.75, 25.6], [-13.29, 3.83, 6.75], [-14.95, 2.87, 6.61], [-14.95, 2.87, 8.64], [-13.29, 3.83, 8.96], [-13.29, 3.84, 10.87], [-14.95, 2.88, 11.86], [-14.95, 4.8, 12.85], [-14.95, 4.8, 14.77], [-14.95, 2.88, 15.06], [-14.95, 4.8, 17.05], [-14.95, 2.88, 17.05], [-14.95, 2.88, 19.04], [-14.95, 4.8, 19.33], [-14.94, 4.8, 21.24], [-14.95, 2.88, 22.24], [-13.28, 3.86, 23.23], [-13.28, 3.83, 25.16], [-14.93, 2.84, 25.37], [-8.3, 0.96, 6.75], [-9.96, 5.75, 6.61], [-9.97, 5.75, 8.64], [-8.3, 0.96, 8.96], [-8.31, 0.96, 10.87], [-9.97, -0.0, 11.86], [-9.97, 1.92, 12.85], [-9.97, 1.92, 14.77], [-9.97, -0.0, 15.06], [-9.97, 1.92, 17.05], [-9.97, -0.0, 17.05], [-9.97, -0.0, 19.04], [-9.97, 1.92, 19.33], [-9.98, 1.91, 21.26], [-9.97, 5.75, 22.23], [-8.31, 0.92, 23.26], [-8.27, 0.93, 25.18], [-9.94, 5.75, 25.6], [-9.97, 3.83, 6.75], [-11.63, 2.87, 6.61], [-11.63, 2.87, 8.64], [-9.96, 3.83, 8.96], [-9.97, 3.84, 10.87], [-11.63, 2.88, 11.86], [-11.63, 4.8, 12.85], [-11.63, 4.8, 14.77], [-11.63, 2.88, 15.06], [-11.63, 4.8, 17.05], [-11.63, 2.88, 17.05], [-11.63, 2.88, 19.04], [-11.63, 4.8, 19.33], [-11.63, 4.79, 21.24], [-11.63, 2.87, 22.23], [-9.98, 3.86, 23.23], [-9.98, 3.83, 25.16], [-11.63, 2.83, 25.35], [-4.98, 0.96, 6.75], [-6.64, 5.75, 6.61], [-6.64, 5.75, 8.64], [-4.98, 0.96, 8.96], [-4.98, 0.96, 10.87], [-6.64, -0.0, 11.86], [-6.64, 1.92, 12.85], [-6.64, 1.92, 14.77], [-6.64, -0.0, 15.06], [-6.64, 1.92, 17.05], [-6.64, -0.0, 17.05], [-6.64, -0.0, 19.04], [-6.64, 1.92, 19.33], [-6.68, 1.93, 21.25], [-6.65, 5.75, 22.21], [-5.02, 0.96, 23.16], [-4.98, 0.98, 25.05], [-6.59, 0.04, 25.58], [-6.64, 3.83, 6.75], [-8.3, 2.87, 6.61], [-8.3, 2.87, 8.64], [-6.64, 3.83, 8.96], [-6.64, 3.84, 10.87], [-8.31, 2.88, 11.86], [-8.31, 4.8, 12.85], [-8.31, 4.8, 14.77], [-8.31, 2.88, 15.06], [-8.31, 4.8, 17.05], [-8.31, 2.88, 17.05], [-8.31, 2.88, 19.04], [-8.31, 4.8, 19.33], [-8.31, 4.8, 21.24], [-8.31, 2.88, 22.24], [-6.69, 3.88, 23.25], [-6.67, 3.86, 25.22], [-8.34, 2.84, 25.37], [-1.66, 0.96, 6.75], [-3.32, 5.75, 6.61], [-3.32, 5.75, 8.64], [-1.66, 0.96, 8.96], [-1.66, 0.96, 10.87], [-3.32, -0.0, 11.86], [-3.32, 1.92, 12.85], [-3.32, 1.92, 14.77], [-3.32, -0.0, 15.06], [-3.32, 1.92, 17.05], [-3.32, -0.0, 17.05], [-3.32, -0.0, 19.04], [-3.32, 1.92, 19.33], [-3.32, 1.93, 21.25], [-3.32, 5.73, 22.24], [-1.62, 0.96, 23.16], [-1.67, 0.98, 25.06], [-3.33, 0.1, 25.31], [-3.32, 3.83, 6.75], [-4.98, 2.87, 6.61], [-4.98, 2.87, 8.64], [-3.32, 3.83, 8.96], [-3.32, 3.84, 10.87], [-4.98, 2.88, 11.86], [-4.98, 4.8, 12.85], [-4.98, 4.8, 14.77], [-4.98, 2.88, 15.06], [-4.98, 4.8, 17.05], [-4.98, 2.88, 17.05], [-4.98, 2.88, 19.04], [-4.98, 4.8, 19.33], [-4.98, 4.78, 21.24], [-4.98, 2.9, 22.26], [-3.32, 3.84, 23.26], [-3.32, 3.86, 25.34], [-5.03, 2.86, 25.36], [-14.95, 0.96, 6.75], [-16.61, 5.75, 6.61], [-16.61, 5.75, 8.64], [-14.95, 0.96, 8.96], [-14.95, 0.96, 10.87], [0.0, 0.0, 11.86], [-0.0, 1.92, 12.85], [-0.0, 1.92, 14.77], [0.0, 0.0, 15.06], [-0.0, 1.92, 17.05], [0.0, 0.0, 17.05], [0.0, 0.0, 19.04], [-0.0, 1.92, 19.33], [-16.57, 1.93, 21.25], [-16.6, 5.75, 22.21], [-14.95, 0.92, 23.26], [-14.99, 0.93, 25.18], [-0.06, 0.03, 25.58], [-16.61, 3.83, 6.75], [-1.66, 2.87, 6.61], [-1.66, 2.87, 8.64], [-16.61, 3.83, 8.96], [-16.61, 3.84, 10.87], [-1.66, 2.88, 11.86], [-1.66, 4.8, 12.85], [-1.66, 4.8, 14.77], [-1.66, 2.88, 15.06], [-1.66, 4.8, 17.05], [-1.66, 2.88, 17.05], [-1.66, 2.88, 19.04], [-1.66, 4.8, 19.33], [-1.66, 4.78, 21.24], [-1.67, 2.9, 22.26], [-16.57, 3.88, 23.25], [-16.59, 3.86, 25.21], [-1.61, 2.86, 25.36], [-15.79, 4.26, 48.73], [-1.25, 5.49, 49.39], [-1.25, 0.98, 47.13], [-15.78, 2.43, 47.03], [-15.78, 3.86, 44.92], [-1.25, 5.33, 44.97], [-1.25, 0.97, 42.84], [-15.78, 2.42, 42.84], [-15.79, 3.84, 40.74], [-1.25, 5.3, 40.74], [-1.25, 0.97, 38.63], [-15.78, 2.42, 38.63], [-15.79, 3.84, 36.53], [-1.25, 5.3, 36.53], [-1.25, 0.97, 34.42], [-15.78, 2.42, 34.42], [-15.82, 3.87, 32.35], [-1.28, 5.33, 32.28], [-1.31, 0.99, 30.15], [-15.79, 2.37, 30.28], [-15.77, 4.07, 28.46], [-1.13, 5.45, 28.0], [-3.33, 4.26, 48.73], [-5.4, 5.49, 49.39], [-5.4, 0.98, 47.13], [-3.33, 2.43, 47.03], [-3.33, 3.86, 44.92], [-5.4, 5.33, 44.97], [-5.4, 0.97, 42.84], [-3.33, 2.42, 42.84], [-3.33, 3.84, 40.74], [-5.4, 5.3, 40.74], [-5.4, 0.97, 38.63], [-3.33, 2.42, 38.63], [-3.33, 3.84, 36.53], [-5.4, 5.3, 36.53], [-5.4, 0.97, 34.42], [-3.33, 2.42, 34.42], [-3.32, 3.82, 32.26], [-5.37, 5.33, 32.29], [-5.33, 0.99, 30.16], [-3.32, 2.53, 30.01], [-3.32, 4.11, 27.88], [-5.51, 5.46, 28.0], [-7.48, 4.26, 48.73], [-9.56, 5.49, 49.39], [-9.55, 0.98, 47.13], [-7.48, 2.43, 47.03], [-7.48, 3.86, 44.92], [-9.56, 5.33, 44.97], [-9.56, 0.97, 42.84], [-7.48, 2.42, 42.84], [-7.48, 3.84, 40.74], [-9.56, 5.3, 40.74], [-9.56, 0.97, 38.63], [-7.48, 2.42, 38.63], [-7.48, 3.84, 36.53], [-9.56, 5.3, 36.53], [-9.56, 0.97, 34.42], [-7.48, 2.42, 34.42], [-7.44, 3.87, 32.35], [-9.54, 5.29, 32.33], [-9.52, 0.95, 30.23], [-7.45, 2.38, 30.27], [-7.48, 4.07, 28.44], [-9.59, 5.37, 28.08], [-11.64, 4.26, 48.73], [-13.71, 5.49, 49.39], [-13.71, 0.98, 47.13], [-11.63, 2.43, 47.03], [-11.63, 3.86, 44.92], [-13.71, 5.33, 44.97], [-13.71, 0.97, 42.84], [-11.63, 2.42, 42.84], [-11.63, 3.84, 40.74], [-13.71, 5.3, 40.74], [-13.71, 0.97, 38.63], [-11.63, 2.42, 38.63], [-11.63, 3.84, 36.53], [-13.71, 5.3, 36.53], [-13.71, 0.97, 34.42], [-11.63, 2.42, 34.42], [-11.63, 3.87, 32.38], [-13.72, 5.29, 32.33], [-13.72, 0.95, 30.23], [-11.62, 2.34, 30.34], [-11.62, 4.06, 28.57], [-13.66, 5.37, 28.08]], "relaxed_positions_A": [[-11.63, 0.96, 6.75], [-13.29, 5.75, 6.61], [-13.29, 5.75, 8.64], [-11.63, 0.96, 8.96], [-11.63, 0.96, 10.87], [-13.29, 0.0, 11.86], [-13.29, 1.92, 12.85], [-13.29, 1.92, 14.77], [-13.29, 0.0, 15.06], [-13.29, 1.92, 17.05], [-13.29, 0.0, 17.05], [-13.29, 0.0, 19.04], [-13.29, 1.92, 19.33], [-13.28, 1.92, 21.26], [-13.29, 5.75, 22.23], [-11.63, 0.92, 23.28], [-11.63, 0.93, 25.2], [-13.31, 5.76, 25.59], [-13.29, 3.83, 6.75], [-14.95, 2.87, 6.61], [-14.95, 2.87, 8.64], [-13.29, 3.83, 8.96], [-13.29, 3.84, 10.87], [-14.95, 2.88, 11.86], [-14.95, 4.8, 12.85], [-14.95, 4.8, 14.77], [-14.95, 2.88, 15.06], [-14.95, 4.8, 17.05], [-14.95, 2.88, 17.05], [-14.95, 2.88, 19.04], [-14.95, 4.8, 19.33], [-14.94, 4.8, 21.24], [-14.95, 2.89, 22.24], [-13.27, 3.86, 23.23], [-13.28, 3.83, 25.16], [-14.91, 2.85, 25.37], [-8.3, 0.96, 6.75], [-9.96, 5.75, 6.61], [-9.97, 5.75, 8.64], [-8.3, 0.96, 8.96], [-8.31, 0.96, 10.87], [-9.97, 0.0, 11.86], [-9.97, 1.92, 12.85], [-9.97, 1.92, 14.77], [-9.97, 0.0, 15.06], [-9.97, 1.92, 17.05], [-9.97, 0.0, 17.05], [-9.97, 0.0, 19.04], [-9.97, 1.92, 19.33], [-9.98, 1.92, 21.26], [-9.97, 5.75, 22.23], [-8.31, 0.93, 23.26], [-8.27, 0.95, 25.18], [-9.95, 5.76, 25.59], [-9.97, 3.83, 6.75], [-11.63, 2.87, 6.61], [-11.63, 2.87, 8.64], [-9.96, 3.83, 8.96], [-9.97, 3.84, 10.87], [-11.63, 2.88, 11.86], [-11.63, 4.8, 12.85], [-11.63, 4.8, 14.77], [-11.63, 2.88, 15.06], [-11.63, 4.8, 17.05], [-11.63, 2.88, 17.05], [-11.63, 2.88, 19.04], [-11.63, 4.8, 19.33], [-11.63, 4.79, 21.24], [-11.63, 2.88, 22.23], [-9.98, 3.86, 23.23], [-9.98, 3.83, 25.16], [-11.63, 2.85, 25.34], [-4.98, 0.96, 6.75], [-6.64, 5.75, 6.61], [-6.64, 5.75, 8.64], [-4.98, 0.96, 8.96], [-4.98, 0.96, 10.87], [-6.64, 0.0, 11.86], [-6.64, 1.92, 12.85], [-6.64, 1.92, 14.77], [-6.64, 0.0, 15.06], [-6.64, 1.92, 17.05], [-6.64, 0.0, 17.05], [-6.64, 0.0, 19.04], [-6.64, 1.92, 19.33], [-6.69, 1.93, 21.25], [-6.65, 5.75, 22.22], [-5.02, 0.96, 23.17], [-4.98, 0.99, 25.06], [-6.59, 0.05, 25.57], [-6.64, 3.83, 6.75], [-8.3, 2.87, 6.61], [-8.3, 2.87, 8.64], [-6.64, 3.83, 8.96], [-6.64, 3.84, 10.87], [-8.31, 2.88, 11.86], [-8.31, 4.8, 12.85], [-8.31, 4.8, 14.77], [-8.31, 2.88, 15.06], [-8.31, 4.8, 17.05], [-8.31, 2.88, 17.05], [-8.31, 2.88, 19.04], [-8.31, 4.8, 19.33], [-8.31, 4.8, 21.24], [-8.3, 2.89, 22.24], [-6.69, 3.87, 23.27], [-6.67, 3.86, 25.24], [-8.35, 2.85, 25.37], [-1.66, 0.96, 6.75], [-3.32, 5.75, 6.61], [-3.32, 5.75, 8.64], [-1.66, 0.96, 8.96], [-1.66, 0.96, 10.87], [-3.32, 0.0, 11.86], [-3.32, 1.92, 12.85], [-3.32, 1.92, 14.77], [-3.32, 0.0, 15.06], [-3.32, 1.92, 17.05], [-3.32, 0.0, 17.05], [-3.32, 0.0, 19.04], [-3.32, 1.92, 19.33], [-3.32, 1.94, 21.25], [-3.32, 5.73, 22.25], [-1.63, 0.96, 23.17], [-1.67, 0.99, 25.06], [-3.32, 0.1, 25.32], [-3.32, 3.83, 6.75], [-4.98, 2.87, 6.61], [-4.98, 2.87, 8.64], [-3.32, 3.83, 8.96], [-3.32, 3.84, 10.87], [-4.98, 2.88, 11.86], [-4.98, 4.8, 12.85], [-4.98, 4.8, 14.77], [-4.98, 2.88, 15.06], [-4.98, 4.8, 17.05], [-4.98, 2.88, 17.05], [-4.98, 2.88, 19.04], [-4.98, 4.8, 19.33], [-4.99, 4.78, 21.24], [-4.98, 2.9, 22.27], [-3.32, 3.83, 23.27], [-3.32, 3.86, 25.35], [-5.03, 2.85, 25.37], [-14.95, 0.96, 6.75], [-16.61, 5.75, 6.61], [-16.61, 5.75, 8.64], [-14.95, 0.96, 8.96], [-14.95, 0.96, 10.87], [0.0, 0.0, 11.86], [0.0, 1.92, 12.85], [0.0, 1.92, 14.77], [0.0, 0.0, 15.06], [0.0, 1.92, 17.05], [0.0, 0.0, 17.05], [0.0, 0.0, 19.04], [0.0, 1.92, 19.33], [-16.57, 1.93, 21.25], [-16.6, 5.75, 22.22], [-14.95, 0.93, 23.26], [-14.98, 0.95, 25.18], [-0.05, 0.05, 25.58], [-16.61, 3.83, 6.75], [-1.66, 2.87, 6.61], [-1.66, 2.87, 8.64], [-16.61, 3.83, 8.96], [-16.61, 3.84, 10.87], [-1.66, 2.88, 11.86], [-1.66, 4.8, 12.85], [-1.66, 4.8, 14.77], [-1.66, 2.88, 15.06], [-1.66, 4.8, 17.05], [-1.66, 2.88, 17.05], [-1.66, 2.88, 19.04], [-1.66, 4.8, 19.33], [-1.66, 4.78, 21.24], [-1.67, 2.9, 22.27], [-16.57, 3.87, 23.27], [-16.59, 3.86, 25.24], [-1.61, 2.85, 25.37], [-15.78, 4.25, 48.74], [-1.25, 5.48, 49.4], [-1.24, 0.97, 47.14], [-15.78, 2.42, 47.04], [-15.78, 3.85, 44.93], [-1.24, 5.32, 44.98], [-1.24, 0.96, 42.86], [-15.78, 2.41, 42.86], [-15.78, 3.83, 40.75], [-1.24, 5.29, 40.75], [-1.24, 0.96, 38.64], [-15.78, 2.41, 38.64], [-15.78, 3.83, 36.54], [-1.24, 5.29, 36.54], [-1.24, 0.96, 34.43], [-15.78, 2.41, 34.43], [-15.81, 3.86, 32.34], [-1.27, 5.32, 32.31], [-1.32, 0.98, 30.17], [-15.8, 2.36, 30.28], [-15.8, 4.04, 28.42], [-1.15, 5.48, 28.0], [-3.32, 4.25, 48.74], [-5.4, 5.48, 49.4], [-5.39, 0.97, 47.14], [-3.32, 2.42, 47.04], [-3.32, 3.85, 44.93], [-5.4, 5.32, 44.98], [-5.4, 0.96, 42.86], [-3.32, 2.41, 42.86], [-3.32, 3.83, 40.75], [-5.4, 5.29, 40.75], [-5.4, 0.96, 38.64], [-3.32, 2.41, 38.64], [-3.32, 3.83, 36.54], [-5.4, 5.29, 36.54], [-5.4, 0.96, 34.43], [-3.32, 2.41, 34.43], [-3.32, 3.81, 32.26], [-5.37, 5.32, 32.31], [-5.32, 0.98, 30.17], [-3.32, 2.54, 30.01], [-3.32, 4.12, 27.86], [-5.49, 5.49, 28.0], [-7.48, 4.25, 48.74], [-9.55, 5.48, 49.4], [-9.55, 0.97, 47.14], [-7.47, 2.42, 47.04], [-7.47, 3.85, 44.93], [-9.55, 5.32, 44.98], [-9.55, 0.96, 42.86], [-7.47, 2.41, 42.86], [-7.47, 3.83, 40.75], [-9.55, 5.29, 40.75], [-9.55, 0.96, 38.64], [-7.47, 2.41, 38.64], [-7.47, 3.83, 36.54], [-9.55, 5.29, 36.54], [-9.55, 0.96, 34.43], [-7.47, 2.41, 34.43], [-7.44, 3.86, 32.34], [-9.54, 5.28, 32.34], [-9.51, 0.92, 30.22], [-7.45, 2.37, 30.27], [-7.45, 4.04, 28.4], [-9.58, 5.33, 28.06], [-11.63, 4.25, 48.74], [-13.7, 5.48, 49.4], [-13.7, 0.97, 47.14], [-11.62, 2.42, 47.04], [-11.62, 3.85, 44.93], [-13.7, 5.32, 44.98], [-13.7, 0.96, 42.86], [-11.63, 2.41, 42.86], [-11.63, 3.83, 40.75], [-13.7, 5.29, 40.75], [-13.7, 0.96, 38.64], [-11.63, 2.41, 38.64], [-11.63, 3.83, 36.54], [-13.7, 5.29, 36.54], [-13.7, 0.96, 34.43], [-11.63, 2.41, 34.43], [-11.63, 3.85, 32.37], [-13.71, 5.27, 32.34], [-13.73, 0.92, 30.22], [-11.62, 2.3, 30.34], [-11.62, 4.04, 28.57], [-13.67, 5.33, 28.07]], "largest_force_eV_per_A": 0.042}, "run_times": ["structure search with the learned potential PET-MAD and D3 (268 atoms): 1,218 s on 16 vCPUs (AMD EPYC).", "r²SCAN+rVV10 potentials and edges of a bulk crystal in our DFT code, 2 runs (2 to 18 atoms): 10 to 13 s each on 16 vCPUs (AMD EPYC, Intel Xeon).", "HSE06 band edges of a bulk crystal in our DFT code, 2 runs (2 to 18 atoms): 8 to 19 s each on 16 vCPUs (AMD EPYC, Intel Xeon).", "r²SCAN+rVV10 relaxation of a slab in our DFT code, 5 runs (88 to 268 atoms): 122 to 1,011 s each on 16 vCPUs (AMD EPYC, Intel Xeon).", "r²SCAN+rVV10 single point of a slab in our DFT code, 5 runs (88 to 268 atoms): 60 to 343 s each on 16 vCPUs (AMD EPYC, Intel Xeon)."]}